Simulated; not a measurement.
{"formula": "MgCu4As2", "space_group": "P4_2/mnm", "property": "orbital make-up of the electronic states", "method": {"name": "r²SCAN, with Löwdin's projections of the states", "program": "our DFT code", "known_error": "In our tests on 61 crystals, our DFT code and VASP agreed within 0.05 eV on a centre and 1 point on a share nine times in ten, but another choice of orbitals often changes a share by 10 to 60% of itself, and typically moves a centre by 0.1 eV, or by 0.3 for an early metal's d and 0.7 for a metal's p."}, "notes": ["Our DFT code projects the states on free atoms' orbitals, made orthogonal by Löwdin's method, and our own script averages over energy, so counts and shares are approximate.", "A shell's centre is the mean energy of the middle 80% of its filled states, over all its element's atoms, and its marks are the means around their 10% and 90% points. Its count includes its share of the bonds, so a formally empty shell has one too.", "Energies are from the Fermi level, and states are counted down to −12 eV, or −17 for As 4s and As 4p. A shell may have gaps between its marks, so its centre is a mean and needn't be a level. Weight in a distant band can pull a mark far out, and the centre too.", "Densities of states are of both spins, and are converged to about 5%, except beside narrow peaks and in dips. Those at the Fermi level are averaged over about 0.1 eV, so beside a steep edge they take in its tail.", "The rest of the states lies in shells that aren't named, such as most elements' outer s, or in no orbital, as between the atoms. Most metals' empty p shells aren't projected on, so their neighbours' counts and shares take in part of that weight."], "values": {"filled_shells": {"Cu 3d": {"electrons_per_atom": 9.7, "centre_eV": -3.44, "lower_mark_eV": -4.9, "upper_mark_eV": -2.2}, "As 4s": {"electrons_per_atom": 1.7, "centre_eV": -12.06, "lower_mark_eV": -13.1, "upper_mark_eV": -5.3}, "As 4p": {"electrons_per_atom": 4.5, "centre_eV": -4.26, "lower_mark_eV": -7.0, "upper_mark_eV": -0.9}}, "states_at_the_fermi_level_per_eV_per_atom": 0.16, "mean_states_per_eV_per_atom_in_ranges_from_the_fermi_level": {"−1.5 to 0 eV": 0.37, "−0.3 to 0 eV": 0.16, "0 to 0.3 eV": 0.17, "0 to 1.5 eV": 0.2}, "shares_at_the_fermi_level_percent": {"As 4p": 43, "Cu 3d": 28, "As 4s": 4, "the rest": 24}, "states_at_the_fermi_level_per_eV_per_atom_of_its_element": {"Cu 3d": 0.08, "As 4s": 0.025, "As 4p": 0.24}}, "structure": {"cell": {"a": 7.307, "c": 3.88}, "sites": [["Mg", "2a", 0, 0, 0], ["Cu", "8i", 0.1562, 0.586, 0], ["As", "4f", 0.2816, 0.2816, 0]], "relaxed_in": "r²SCAN", "starting_structure": "a guess, made by putting other elements into a known structure and scaling its cell"}, "ground_state": {"method": "r²SCAN", "program": "our DFT code", "energy_above_hull_meV_per_atom": 58, "magnetic_order": "none"}, "notes_on_the_results": {"notes": ["Within 1.5 eV of the Fermi level the density of states, per eV and atom and averaged over about 0.1 eV, is highest (0.68) at −1.05 eV. Within 1.5 eV of the Fermi level it is lowest (0.14) at +0.85 eV."]}, "run_times": {"this_property": ["Our DFT code, r²SCAN single point with density of states (14 atoms, 225 k-points, 1,377-point k-mesh for the density of states): 31 s on 16 vCPUs (Intel Xeon)."]}}